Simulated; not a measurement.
{"formula": "ScMn3Pt12", "space_group": "P4/mmm", "property": "plasma frequency and Fermi velocity", "method": {"name": "r²SCAN", "program": "The DFT code and BoltzTraP2 26.3.1", "known_error": "In our tests on 28 metals, its plasma frequencies missed the measured ones by 13% in the median and were mostly too high, most of all in the magnets Fe and FeSn, at 1.7 and 2.6 times the measured."}, "notes": ["BoltzTraP2 interpolated the bands from 1377 irreducible k-points. The sums over the Fermi surface are at 300 K, without spin–orbit coupling. The plasma frequency is Drude's, unscreened. All electrons are taken to have one mean free path λ, which isn't calculated. Correlations that make electrons heavier are left out.", "These are the figures of the magnetic order that is given, and can change much with that order.", "The remaining notes are on the crystal's structure and ground state.", "r²SCAN can give a metal moments that are too large, or that the real one lacks, and can choose the wrong order."], "caution": "The crystal's structure or ground state is in some doubt; see the notes after the results.", "structure": {"cell": {"a": 3.928, "c": 15.709}, "sites": [["Sc", "1a", 0, 0, 0], ["Mn", "1b", 0, 0, 0.5], ["Mn", "2g", 0, 0, 0.2532], ["Pt", "1c", 0.5, 0.5, 0], ["Pt", "1d", 0.5, 0.5, 0.5], ["Pt", "2h", 0.5, 0.5, 0.252], ["Pt", "4i", 0, 0.5, 0.1282], ["Pt", "4i", 0, 0.5, 0.3763]], "relaxed_in": "r²SCAN", "starting_structure": "a guess, made by putting other elements into another crystal's structure, and relaxing or resizing it with learned potentials"}, "values": {"plasma_frequency_eV": 4.68, "rms_fermi_velocity_1e5_m_per_s": 4.11, "resistivity_times_mean_free_path_1e-16_ohm_m2": 10.4, "lowest_plasma_frequency_eV": 4.28, "highest_plasma_frequency_eV": 4.87, "resistivity_times_mean_free_path_along_best_axis_1e-16_ohm_m2": 9.77, "resistivity_times_mean_free_path_along_worst_axis_1e-16_ohm_m2": 11.9, "spin_polarisation_of_current_percent": 12}, "ground_state": {"method": "r²SCAN", "program": "dft", "energy_above_hull_meV_per_atom": 3, "magnetic_order": "ferromagnetic", "kind_of_order_is_decided_in_this_method": false}, "notes_on_the_results": {"notes": ["The plasma frequency is 4.87 eV in the ab plane and 4.28 along c, with a root mean square of 4.68.", "The resistivity times λ is 9.77 × 10⁻¹⁶ Ω m² in the ab plane and 11.9 along c, with a harmonic mean of 10.4.", "The mean plasma frequency is 3.51 eV for the majority spin and 3.10 eV for the minority spin, which add in squares. In these sums the two spins have 0.43 and 0.32 states per eV and atom, with root-mean-square velocities of 4.06 and 4.19 × 10⁵ m/s. With one relaxation time, the current's spin polarisation is 12%, in favour of the majority spin.", "The remaining notes are on the crystal's structure and ground state.", "The magnetic order is undecided, since the lowest states are too close to rank with confidence."]}, "run_times": {"this_property": ["r²SCAN single point with band energies, 20 runs (16 atoms, 1,152 k-points, spin-polarised): from 33 s (bands at 44 k-points) to 4.0 min (bands at 160 k-points) on 16 vCPUs, summing to 35 min.", "BoltzTraP2, band interpolation and Boltzmann transport, 5 runs (16 atoms, 26 bands): from 8 s (225 irreducible k-points) to 35 s (1,377 irreducible k-points) on 4 vCPUs (AMD EPYC), summing to 82 s.", "Together these used 9.3 vCPU-hours."]}}